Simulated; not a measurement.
{"title": "Diffusion of Mg through Nb₄N₃, as an interstitial", "series": ["Guests in Nb₄N₃, between the sites", "Mg in conducting nitrides, between the sites"], "method": "Plane-wave PAW DFT in our DFT code, in a neutral periodic cell of the ideal crystal, of fixed size, at 0 K, with no zero-point energy or spin–orbit coupling. The learned potential PET-OMat-S 1.0 proposed starting structures, and gives none of the values. r²SCAN relaxed them with quicker settings: a 2×2×2 k-mesh, a smearing of 0.2 eV, coarser grids, larger cores for a host's late metals, and plane waves that fade out around 390 eV. r²SCAN's energies are single points at those structures, on a 6×6×6 mesh (interpolated from a coarser one) with that cutoff at 510 eV and a search for lower electronic and magnetic states, and are extrapolated from a smearing of 0.1 eV to none. PBEsol, RPBE and optB86b-vdW gave single points on the coarse mesh, with spin only where r²SCAN has moments and with those structures stretched to each one's own lattice, and take r²SCAN's correction for the mesh.", "search": "Since a low form had been set aside, a wider search let a displaced atom go about 6.1 Å from the guest, in place of 4.7. That one isn't kept. In the one that is, the potential found 27 forms and tried 113 paths between them. Over all the searches, r²SCAN made 69 relaxations, screened the saddles that could matter by single points, and made 37 climbing-image elastic bands, from bent starts. No saddle's vibrations were calculated. The search lets the guest push out a host atom that stays near, but adds no other defect to the ideal crystal. This is diffusion through the perfect lattice, while in a real film grain boundaries are often much faster.", "definitions": "The migration barrier is the highest saddle of the lowest path found on which the guest can travel without end, over the defect's lowest form. The highest saddle over the guest's own element is the solution energy plus the barrier. The guest comes from hexagonal close-packed Mg. A relaxation volume is by how much the defect would swell the crystal at a fixed shape (which the bulk modulus also assumes), and directions are on the conventional cell's three axes.", "known_errors": "Interstitials' barriers in compounds haven't been checked against measurements. In tests, a final mesh 1.6 times as dense moved 9 barriers by 0.01 eV on average (0.4% of their size, and 0.03 eV at most), and 21 vacancies' formation energies by 0.03 eV on average (1.4% of their size, and 0.13 eV at most). Cells of twice the size moved 14 barriers by 0.09 eV on average (3.0% of their size, and 0.39 eV at most), and 12 vacancies' formation energies by 0.07 eV on average (2.3% of their size, and 0.29 eV at most). VASP in our DFT code's place moved 7 barriers by 0.01 eV on average (0.3% of their size, and 0.02 eV at most), and 4 vacancies' formation energies by 0.01 eV on average (0.3% of their size, and 0.02 eV at most). The search can miss a lower path or form. Of 53 routes that a test searched again, twice as hard and with other potentials, 4 ended with a saddle or a resting form over 0.1 eV lower, and 2 with one that much higher, by up to 23% of the barrier. ", "host": {"name": "Nb₄N₃", "structure": "Nb₄N₃ type, which is rock salt with ordered vacancies on a quarter of the nitrogen sites", "space_group": "I4/mmm (139)", "r²SCAN lattice constants, Å": [4.396, 4.396, 8.615], "r²SCAN bulk modulus, GPa": 299, "supercell": "112 sites, at least 12.31 Å from their images", "formation energy, eV per atom": {"r²SCAN": -1.13, "PBEsol": -1.17, "RPBE": -0.84, "optB86b-vdW": -1.16}, "r²SCAN mean Bader charges, e": {"Nb": 1.36, "N": -1.82}, "r²SCAN chemical potentials, in eV from the pure elements'": {"Nb-rich (where N vacancies cost nothing)": {"Nb": -0.1, "N": -2.51}, "N-rich (where Nb vacancies cost nothing)": {"Nb": -1.73, "N": -0.34}}}, "values": {"migration barrier, eV": {"r²SCAN": 2.31, "PBEsol": 2.66, "RPBE": 2.36, "optB86b-vdW": 2.5}, "solution energy, eV": {"r²SCAN": 6.81, "PBEsol": 6.78, "RPBE": 6.63, "optB86b-vdW": 6.59}, "highest saddle over the guest's own element, eV": {"r²SCAN": 9.12, "PBEsol": 9.44, "RPBE": 8.99, "optB86b-vdW": 9.08}, "directions": "That barrier is for travel within the (0 0 1) plane or any equivalent.", "migration barrier in all three dimensions, eV": {"r²SCAN": 2.96, "PBEsol": 3.39, "RPBE": 2.91, "optB86b-vdW": 3.24}, "agreement": "r²SCAN, PBEsol, RPBE and optB86b-vdW put the migration barrier from 2.31 to 2.66 eV, a spread of 15% of r²SCAN's value."}, "rates": {"about": "Each is log₁₀ of a rate in s⁻¹, as ν exp(−E/kT) with that functional's energy. ν is 5.4 THz, the frequency in a sine-shaped well of the limiting hop's r²SCAN height, length and mass. That leaves out the entropy and the number of equivalent hops, which can add two or more decades, and an error of 0.1 eV is 0.75 decades at 400 °C.", "one interstitial's passages over the highest saddle": {"100 °C": {"r²SCAN": -18.5, "PBEsol": -23.2, "RPBE": -19.1, "optB86b-vdW": -21.0}, "400 °C": {"r²SCAN": -4.6, "PBEsol": -7.2, "RPBE": -4.9, "optB86b-vdW": -6.0}, "800 °C": {"r²SCAN": 1.9, "PBEsol": 0.3, "RPBE": 1.7, "optB86b-vdW": 1.0}}}, "the lowest form, in r²SCAN": {"form": "The guest lies off the sites, 1.68 Å from the nearest.", "guest's nearest atoms' distances, Å": {"N": [2.25, 2.25, 2.44], "Nb": [2.32, 2.34, 2.34, 2.72, 2.76, 2.76]}, "guest's Bader charge, e": 1.49, "guest's Bader volume, Å³": 4.5, "guest's moment, μB": 0.0, "relaxation volume, Å³": 14.9, "atoms around the guest (x y z from it, Å)": "N -0.47 -1.60 -1.51; N 1.60 0.47 -1.51; Nb -0.79 0.78 -2.04; Nb 2.15 0.59 0.72; Nb -0.59 -2.15 0.72; N 1.68 -1.68 0.54; Nb -0.44 0.44 2.65; Nb -0.45 2.66 0.56; Nb -2.66 0.45 0.56; Nb 1.71 -1.71 -1.74; N -0.48 2.79 -1.61; N -2.79 0.47 -1.61; N 1.78 2.69 0.53; N -2.69 -1.78 0.53; N 1.80 0.49 2.77; N -0.49 -1.80 2.78"}, "the highest saddle, in r²SCAN": {"on a hop in which": "the guest moves 2.4 Å and an atom of Nb moves 1.65 Å", "guest's nearest atoms' distances, Å": {"N": [1.89, 1.9, 1.91], "Nb": [2.34, 2.36, 2.38]}, "guest's Bader charge, e": 1.56, "guest's Bader volume, Å³": 4.1, "guest's moment, μB": 0.0, "relaxation volume, Å³": 19.7, "atoms around the guest (x y z from it, Å)": "N -0.86 0.90 1.42; N -0.83 -1.45 -0.90; N 1.44 0.86 -0.91; Nb -1.11 1.17 -1.69; Nb -1.07 -1.55 1.43; Nb 1.56 1.09 1.42; Nb 1.58 -1.56 -1.05; N -3.08 0.87 -0.95; N -0.84 3.13 -0.94; Nb -3.02 0.87 1.24; Nb -0.84 3.06 1.24; Nb -3.04 -1.31 -0.86; Nb 1.34 3.07 -0.86"}, "path": {"about": "Energies here are r²SCAN's with the quicker settings, over form A, which is the lowest with the final ones. These hops can be repeated without end, and each round advances the guest by 3.11 Å along [1 -1 0] on average.", "forms": {"A": {"energy, eV": 0.0, "form": "The guest lies off the sites, 1.68 Å from the nearest."}, "B": {"energy, eV": 0.25, "form": "The guest lies off the sites, 2.06 Å from the nearest."}, "C": {"energy, eV": 1.02, "form": "The guest is on a site of Nb, 0.65 Å from its centre. An atom of Nb (2.3 Å from the guest) lies off the sites, 2.28 Å from an atom of N."}}, "hops": [{"from": "A", "to": "B", "in which": "the guest moves 0.85 Å", "top, eV": 0.26}, {"from": "B", "to": "A", "in which": "the guest moves 0.85 Å", "top, eV": 0.26}, {"from": "A", "to": "C", "in which": "the guest moves 2.4 Å and an atom of Nb moves 1.65 Å", "top, eV": 2.33}, {"from": "C", "to": "C", "in which": "an atom of Nb moves 1.03 Å", "top, eV": 1.15}, {"from": "C", "to": "A", "in which": "the guest moves 2.4 Å and an atom of Nb moves 1.65 Å", "top, eV": 2.33}]}, "run_times": ["r²SCAN relaxation of the perfect supercell, in our DFT code (112 atoms): 61 s on 16 vCPUs (AMD EPYC).", "r²SCAN single points at the full cutoff, on the fine mesh with a search for lower electronic states, and on the coarse mesh, in our DFT code (112 atoms): 877 s on 16 vCPUs (AMD EPYC).", "single points in PBEsol, RPBE, optB86b-vdW, in our DFT code (112 atoms): 143 s on 8 vCPUs (AMD EPYC).", "relaxations of a reference crystal or molecule in each functional, in our DFT code, 8 runs (1 to 7 atoms): 6 to 106 s each on 8 vCPUs (AMD EPYC).", "a search for forms and paths with the learned potential PET-OMat-S 1.0, which only proposes structures, 2 runs (113 atoms): 981 to 1,664 s each on 8 vCPUs (AMD EPYC, Intel Xeon).", "a stretch of the search for the lowest path, which is many r²SCAN relaxations and elastic bands, in our DFT code, 2 runs (113 atoms): 401 to 679 s each on one H100.", "r²SCAN single points at the full cutoff, on the fine mesh with a search for lower electronic states, and on the coarse mesh, in our DFT code, 3 runs (113 atoms): 42 to 63 s each on one H100.", "single points in PBEsol, RPBE, optB86b-vdW, in our DFT code (113 atoms): 26 s on one H100."]}